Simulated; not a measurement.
{"material": "Pm-3m CuAu₃(110) on F-43m GaN(110)", "family": "metals on semiconductors and insulators", "design": {"substrate": "GaN F-43m", "film": "CuAu3", "fit": 1}, "method": "One abrupt interface between two stoichiometric slabs in vacuum, at 0 K, with the film strained to the substrate. Indices are on the axes of each space group's standard setting. Each crystal was relaxed beforehand in r²SCAN+rVV10 in VASP. The learned potential PET-MAD ranked its faces and endings, and with D3 chose the arrangement, and but for magnetic metals and some other magnets set the film's thinning and inner displacements and each slab's far face, which DFT holds as they are. r²SCAN+rVV10 in our DFT code (PAW, 480 eV, dipole correction) relaxed up to 6 Å on each side of the interface, and the same atoms of each slab alone, for up to three pairs of endings. The values are those of the pair with the highest work of separation less the cost of its two cuts, which is the potential's less what the bare slabs gain in DFT. Band edges are those of the unstrained bulk crystals in HSE06, plus any spin–orbit shift from r²SCAN in VASP, lined up by the atoms' potentials in each slab's middle, and followed to the interface along any field there.", "check_against_measurements": {"summary": "The barriers were compared with published measurements on 249 pairs, whatever face was measured and with a pair's two barriers related by its measured gap, and were 0.45 eV off for electrons and 0.53 for holes (root mean square), with the largest misses on wide gaps. Their differences between two substrates under one metal beat predicting none, though for electrons only narrowly without the gaps of over 5 eV, but those between two metals on one substrate didn't: they were 0.44 eV off against 0.38, though 70% of those measured at 0.2 eV or more had the right sign. The works were compared with those of 62 pairs, mostly from liquid drops on ceramics or glass and then raised by 28% (the median by which the solid metals' calculated surface energies exceed their liquids' measured surface tensions), and were 0.76 J/m² too high on average, most of all on nitrides, SiC and diamond, and their differences were worse than predicting none (1.04 against 0.54 J/m²). The dipole is unchecked. Where two metals' barriers were calculated to differ by 0.65 eV or more, the measured difference was typically a third of that, so a ranking of metals is the calculation's, and may not hold in real contacts. The 25 electron barriers that were calculated at 0.6 eV or less, with 1.5 eV or more for holes, were 0.5 eV too low on average. About a fifth of the library was added after this comparison: most of its magnets, ordered alloys and semimetals, every crystal of over 24 atoms, and those with Pr, Nd or a noble gas. Eleven electron barriers with those metals, seven of them Cr's, were then 0.77 eV off, or 0.43 without Cr on BN, which was 2.2 eV too low. Three more were stopped unfinished.", "properties": {"electron barrier": {"bar": "missed, with an error in a change of substrate of 0.63 eV, against a bar of 0.40 and 1.31 for predicting no change", "least_change_taken_as_resolved": "0.65 eV"}, "hole barrier": {"bar": "missed, with an error in a change of substrate of 0.80 eV, against a bar of 0.40 and 1.71 for predicting no change", "least_change_taken_as_resolved": "0.8 eV"}}, "failed": {"a barrier's change between two metals on one substrate": "an error of 0.44 eV, against a bar of 0.40 and 0.38 for predicting no change", "work of separation": "an error in a change of 1.04 J/m², against a bar of 0.45 and 0.54 for predicting no change"}}, "known_limit": "Against measurements of liquid metals on crystals with a gap, this method's works of separation did worse than predicting no change. They are those of ideal, clean faces, and can be many times the measured ones, above all on diamond, SiC and nitrides. Our DFT code often warns that a k-mesh, which is shifted off Γ, lacks the crystal's symmetry. For 107 bulk crystals with that warning, the HSE06 gaps were within 0.1 eV of VASP's. Its effect on the slabs is untested.", "warnings": ["Nothing tests how far the two crystals would react in time, or whether this interface could be grown. Other faces, endings or oxygen contents can give very different values."], "caution": "Some of these results are doubtful; see the notes after them.", "substrate": {"formula": "GaN", "space_group": "F-43m", "lattice_lengths_A": [4.497, 4.497, 4.497], "face": "(110)", "cells_in_the_ending": 1, "outer_planes_before_relaxing": "GaN, GaN at 1.6 Å", "on_the_relaxed_bare_face": "each element's outermost atom lies at a depth of 0.0 Å for N and 0.2 Å for Ga", "hse06_gap_eV": 3.0, "r2scan_rvv10_gap_without_spin_orbit_coupling_eV": 2.14, "spin_orbit_coupling_included": true, "bare_ionisation_energy_eV": 6.66, "bare_electron_affinity_eV": 3.66}, "film": {"formula": "CuAu3", "space_group": "Pm-3m", "lattice_lengths_A": [3.999, 3.999, 3.999], "face": "(110)", "cells_in_the_ending": 1, "outer_planes_before_relaxing": "CuAu, Au₂ at 1.4 Å, CuAu at 2.8 Å", "on_the_relaxed_bare_face": "each element's outermost atom lies at a depth of 0.0 Å for Au and 0.2 Å for Cu", "note": "The lattice lengths are the unstrained crystal's, and the bare levels the strained film's.", "bare_work_function_eV": 4.77}, "fit": "2 cells of CuAu₃(110) on 3 of GaN(110), with [1-10] along [1-1-2], in 42.9 Å² and 112 atoms; the film is strained by −2.6% and −2.6% in the plane and +4.1% along its normal", "values": {"electron_barrier_eV": 1.32, "hole_barrier_eV": 1.69, "work_of_separation_J_per_m2": 1.88, "shortest_distance_across_A": 1.88, "interface_dipole_eV": -0.21}, "standard_errors": {}, "definitions": {"electron_barrier_eV": "The substrate's conduction edge less the Fermi level.", "hole_barrier_eV": "The Fermi level less the substrate's valence edge.", "work_of_separation_J_per_m2": "The energy to part the interface into two relaxed slabs, with the film still strained.", "shortest_distance_across_A": "The shortest distance between an atom of the substrate and one of the film.", "interface_dipole_eV": "How far joining raises the film's levels against the substrate's, from where a common vacuum level puts them."}, "search": ["the learned potential PET-MAD, with D3's dispersion, relaxed 32 placings of 3 pairs of endings, and has a work of separation of 1.71 J/m² for this one", "GaN ends, before relaxing and in one cell of its face, in GaN, GaN at 1.6 Å", "CuAu₃ ends, before relaxing and in one cell of its face, in CuAu, Au₂ at 1.4 Å, CuAu at 2.8 Å"], "other_endings": ["in the same DFT with CuAu₃ ending in Au, CuAu at 1.4 Å, Au₂ at 2.8 Å (the cut goes through a plane of Au₂, and leaves it partly filled, with Au), which ranks 0.26 J/m² behind: electron barrier 1.15 eV, hole barrier 1.85 eV, dipole +0.14 eV and work of separation 1.73 J/m², with a bare work function of 4.95 eV for CuAu₃ and Au–N nearest across (its joined cell's furthest atom, of Au, moved 2.33 Å; less sure, for a rearranged joined cell)", "in the same DFT with CuAu₃ ending in Au₂, CuAu at 1.4 Å, Au₂ at 2.8 Å, which ranks 0.35 J/m² behind: electron barrier 1.45 eV, hole barrier 1.55 eV, dipole +0.05 eV and work of separation 1.53 J/m², with a bare work function of 5.16 eV for CuAu₃ and Au–N nearest across (its joined cell's furthest atom, of Au, moved 1.22 Å; less sure, for a rearranged joined cell)"], "bonding": "shortest distance across 1.88 Å (Cu–N, the film's atom first); contacts within 1.17 times their covalent radii and 0.7 Å of both atoms' shortest: Cu–N 4.7 per nm² at 1.88–1.96 Å, Au–N 2.3 per nm² at 2.21 Å, Au–Ga 9.3 per nm² at 2.55–2.95 Å", "structure": {"cell_A": [[3.18, 4.497, 0.0], [-6.359, 4.497, 0.0], [0.0, 0.0, 46.08]], "symbols": "Ga N Ga N Ga N Ga N Ga N Ga N Ga N Ga N Ga N Ga N Ga N Ga N Ga N Ga N Ga N Ga N Ga N Ga N Ga N Ga N Ga N Ga N Ga N Ga N Ga N Ga N Ga N Ga N Ga N Ga N Ga N Ga N Ga N Ga N Ga N Ga N Au Au Cu Au Au Au Cu Au Au Au Cu Au Au Au Cu Au Au Au Cu Au Au Au Cu Au Au Au Cu Au Au Au Cu Au Au Au Cu Au Au Au Cu Au", "substrate_atoms": 72, "positions_from_the_learned_potential_A": [[-1.59, 6.96, 6.93], [-3.18, 3.36, 6.7], [-3.18, 4.51, 8.26], [-1.59, 5.61, 8.3], [-1.59, 6.75, 9.91], [-3.18, 7.88, 9.89], [-3.18, 4.5, 11.48], [-1.59, 5.62, 11.48], [-1.59, 6.74, 13.07], [-3.18, 7.87, 13.07], [-0.0, 4.5, 14.66], [-1.59, 5.62, 14.66], [-1.59, 6.74, 16.25], [-3.18, 3.37, 16.25], [-3.18, 4.5, 17.84], [-1.59, 5.62, 17.84], [-1.59, 6.74, 19.42], [-3.18, 7.86, 19.42], [-3.18, 4.5, 21.01], [-1.59, 5.62, 21.01], [-1.55, 6.73, 22.61], [-3.15, 7.82, 22.56], [-3.2, 4.61, 24.17], [-1.56, 5.61, 24.2], [1.59, 2.47, 6.93], [-3.18, 7.86, 6.7], [0.0, 0.02, 8.26], [-4.77, 5.61, 8.3], [1.59, 2.26, 9.91], [0.0, 3.38, 9.89], [0.0, 0.0, 11.48], [-4.77, 5.62, 11.48], [1.59, 2.25, 13.07], [0.0, 3.37, 13.07], [-3.18, 4.5, 14.66], [-4.77, 5.62, 14.66], [1.59, 2.25, 16.25], [-3.18, 7.87, 16.25], [0.0, 0.0, 17.84], [-4.77, 5.62, 17.84], [1.59, 2.25, 19.41], [-0.0, 3.37, 19.42], [-0.0, 0.01, 20.97], [-4.77, 5.62, 20.99], [1.58, 2.27, 22.56], [-0.02, 3.35, 22.57], [0.04, 0.07, 23.97], [-4.8, 5.67, 24.14], [-1.59, 2.47, 6.93], [0.0, 3.36, 6.7], [0.0, 4.51, 8.26], [1.59, 5.61, 8.3], [-1.59, 2.26, 9.91], [-3.18, 3.38, 9.89], [-0.0, 4.5, 11.48], [-1.59, 1.12, 11.48], [-1.59, 2.25, 13.07], [-3.18, 3.37, 13.07], [3.18, 4.5, 14.66], [1.59, 5.62, 14.66], [-1.59, 2.25, 16.25], [-0.0, 3.37, 16.25], [-0.0, 4.5, 17.84], [-1.59, 1.12, 17.84], [-1.59, 2.25, 19.43], [-3.18, 3.37, 19.43], [-0.0, 4.5, 21.0], [1.58, 5.62, 21.02], [-1.61, 2.25, 22.63], [-3.18, 3.39, 22.64], [-0.01, 4.48, 24.16], [1.59, 5.53, 24.12], [-0.21, 4.2, 39.37], [-1.85, 1.89, 39.38], [2.15, 4.17, 38.02], [0.56, 1.92, 37.97], [-1.83, 1.92, 36.45], [-0.24, 4.16, 36.44], [0.55, 1.92, 34.98], [2.14, 4.16, 34.99], [-0.24, 4.17, 33.51], [-1.83, 1.92, 33.51], [2.14, 4.17, 32.04], [0.55, 1.92, 32.04], [-1.9, 1.88, 30.65], [-0.28, 4.15, 30.51], [0.7, 1.84, 29.24], [2.08, 4.12, 29.09], [-0.2, 4.46, 27.32], [-1.45, 2.1, 27.93], [1.98, 5.06, 25.99], [0.85, 2.56, 25.76], [-3.39, 6.45, 39.37], [-5.03, 4.13, 39.38], [-1.03, 6.42, 38.02], [-2.62, 4.16, 37.97], [-5.01, 4.17, 36.45], [-3.42, 6.41, 36.44], [-2.63, 4.17, 34.98], [-1.03, 6.41, 34.99], [-3.42, 6.41, 33.51], [-5.01, 4.17, 33.51], [-1.04, 6.41, 32.04], [-2.63, 4.17, 32.04], [-4.98, 4.15, 30.54], [-3.36, 6.42, 30.58], [-2.59, 4.25, 29.17], [-1.02, 6.52, 28.9], [-3.52, 6.33, 27.61], [-5.43, 4.29, 27.27], [-1.48, 6.6, 25.87], [-2.86, 3.85, 26.51]], "relaxed_positions_A": [[-1.59, 6.96, 6.93], [-3.18, 3.36, 6.7], [-3.18, 4.51, 8.26], [-1.59, 5.61, 8.3], [-1.59, 6.75, 9.91], [-3.18, 7.88, 9.89], [-3.18, 4.5, 11.48], [-1.59, 5.62, 11.48], [-1.59, 6.74, 13.07], [-3.18, 7.87, 13.07], [0.0, 4.5, 14.66], [-1.59, 5.62, 14.66], [-1.59, 6.74, 16.25], [-3.18, 3.37, 16.25], [-3.18, 4.5, 17.84], [-1.59, 5.62, 17.84], [-1.59, 6.74, 19.44], [-3.18, 7.86, 19.43], [-3.19, 4.5, 21.03], [-1.6, 5.62, 21.03], [-1.58, 6.72, 22.65], [-3.17, 7.84, 22.6], [-3.2, 4.56, 24.2], [-1.57, 5.55, 24.2], [1.59, 2.47, 6.93], [-3.18, 7.86, 6.7], [0.0, 0.02, 8.26], [-4.77, 5.61, 8.3], [1.59, 2.26, 9.91], [0.0, 3.38, 9.89], [0.0, 0.0, 11.48], [-4.77, 5.62, 11.48], [1.59, 2.25, 13.07], [0.0, 3.37, 13.07], [-3.18, 4.5, 14.66], [-4.77, 5.62, 14.66], [1.59, 2.25, 16.25], [-3.18, 7.87, 16.25], [0.0, 0.0, 17.84], [-4.77, 5.62, 17.84], [1.59, 2.25, 19.42], [-0.0, 3.37, 19.42], [-0.0, -0.0, 21.01], [-4.78, 5.61, 20.99], [1.58, 2.26, 22.56], [-0.02, 3.35, 22.57], [-0.0, 0.04, 24.12], [-4.79, 5.62, 24.11], [-1.59, 2.47, 6.93], [0.0, 3.36, 6.7], [0.0, 4.51, 8.26], [1.59, 5.61, 8.3], [-1.59, 2.26, 9.91], [-3.18, 3.38, 9.89], [0.0, 4.5, 11.48], [-1.59, 1.12, 11.48], [-1.59, 2.25, 13.07], [-3.18, 3.37, 13.07], [3.18, 4.5, 14.66], [1.59, 5.62, 14.66], [-1.59, 2.25, 16.25], [0.0, 3.37, 16.25], [0.0, 4.5, 17.84], [-1.59, 1.12, 17.84], [-1.59, 2.25, 19.42], [-3.18, 3.37, 19.44], [-0.01, 4.5, 21.0], [1.58, 5.61, 20.99], [-1.61, 2.26, 22.56], [-3.2, 3.38, 22.64], [0.01, 4.46, 24.19], [1.57, 5.55, 24.04], [-0.1, 4.16, 39.41], [-1.74, 1.85, 39.41], [2.26, 4.13, 38.06], [0.67, 1.88, 38.01], [-1.72, 1.88, 36.48], [-0.13, 4.12, 36.48], [0.66, 1.88, 35.02], [2.26, 4.12, 35.03], [-0.13, 4.13, 33.55], [-1.72, 1.88, 33.55], [2.25, 4.13, 32.08], [0.66, 1.88, 32.08], [-1.83, 1.83, 30.67], [-0.21, 4.1, 30.46], [0.8, 1.83, 29.41], [2.28, 4.18, 29.12], [0.24, 4.63, 27.13], [-1.19, 2.4, 28.03], [1.64, 6.49, 25.66], [1.08, 2.57, 25.7], [-3.28, 6.41, 39.41], [-4.92, 4.09, 39.41], [-0.92, 6.37, 38.06], [-2.51, 4.12, 38.01], [-4.89, 4.13, 36.48], [-3.31, 6.37, 36.48], [-2.52, 4.13, 35.02], [-0.92, 6.37, 35.03], [-3.31, 6.37, 33.55], [-4.9, 4.13, 33.55], [-0.93, 6.37, 32.08], [-2.52, 4.13, 32.08], [-4.84, 4.09, 30.54], [-3.23, 6.41, 30.62], [-2.55, 4.25, 29.22], [-0.91, 6.46, 28.81], [-3.58, 6.19, 27.78], [-6.03, 4.17, 26.62], [-1.6, 6.26, 26.03], [-3.23, 3.74, 26.63]], "largest_force_eV_per_A": 0.035}, "notes_on_the_results": {"warnings": ["The joined cell has rearranged, moving an atom of Cu in CuAu₃ by 2.5 Å, and another search could end elsewhere."]}, "run_times": ["structure search with the learned potential PET-MAD and D3 (112 atoms): 382 s on 16 vCPUs (AMD EPYC).", "r²SCAN+rVV10 potentials and edges of a bulk crystal in our DFT code (2 atoms): 6 s on 16 vCPUs (AMD EPYC).", "HSE06 band edges of a bulk crystal in our DFT code (2 atoms): 4 s on 16 vCPUs (AMD EPYC).", "r²SCAN+rVV10 relaxation of a slab in our DFT code, 7 runs (40 to 112 atoms): 52 to 543 s each on 16 vCPUs (AMD EPYC, Intel Xeon).", "r²SCAN+rVV10 single point of a slab in our DFT code, 7 runs (40 to 112 atoms): 43 to 349 s each on 16 vCPUs (AMD EPYC, Intel Xeon)."]}